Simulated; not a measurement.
{"formula": "FrMnTe2", "space_group": "C2/c", "property": "relaxed structure and formation energy", "method": {"name": "r²SCAN+rVV10", "program": "dft", "known_error": "On compounds with a large volume per atom in our tests, it missed measured formation enthalpies by 0.06 eV per atom and volumes by 1.7% on average."}, "notes": ["DFT took every step of the relaxation. No distortion of lower symmetry was looked for, except any that an order of spins or orbitals brings, so the crystal may be unstable against one.", "The values with spin–orbit coupling rest on a further run, with no atom moved and the spins started along c. All the others leave it out.", "The hull is built from a list of measured and predicted phases of these elements, in the same method. Most of those were relaxed by a learned potential and then loosely by DFT, which in a few left the potential's cell as it was.", "The states at the Fermi level are averaged over about 0.1 eV.", "Nearly all the compounds of Fr from which the hull is built are copies of like elements' compounds, so a missing competing phase is likelier than usual.", "Francium has no stable isotope, so this crystal is radioactive.", "r²SCAN+rVV10 can give a metal moments that are too large, or that the real one lacks, and can choose the wrong order."], "caution": "Some of these results are doubtful; see the notes after them.", "values": {"formation_energy_eV_per_atom": -0.776, "energy_above_hull_meV_per_atom": 103, "band_gap_eV": 0.0, "states_at_fermi_level_per_eV_per_atom": 0.35, "unenhanced_sommerfeld_coefficient_mJ_per_K2_per_mol_of_atoms": 0.83, "density_g_per_cm3": 5.7, "volume_Å3_per_atom": 38.84, "magnetic_order": "ferromagnetic", "kind_of_order_is_decided_in_this_method": true, "net_moment_μB_per_formula_unit": 4.0, "formation_energy_with_spin_orbit_eV_per_atom": -0.778, "band_gap_with_spin_orbit_eV": 0.0, "states_at_fermi_level_with_spin_orbit_per_eV_per_atom": 0.34, "dimensions_of_bonding": 3, "is_polar": false, "nearest_neighbours_Å": {"Mn–Te": 2.63, "Fr–Te": 3.94}, "neighbours": {"Fr": "8 Te at 3.94 to 4.07 Å [2 more Te at 4.58 Å]", "Mn": "4 Te (2 at 2.63 and 2 at 2.65 Å) [MnTe₄ tetrahedron, angles 100 to 125°]", "Te": "2 Mn at 2.63 and 2.65 Å (80° apart) and 4 Fr at 3.94 to 4.07 Å"}, "shortest_distances_of_other_pairs_Å": {"Mn–Mn": 3.4}, "lowest_mixture_of_other_formulas": [{"formula": "Fr2Mn3Te4", "space_group": "Ibam", "share_of_atoms": 0.75, "formation_energy_eV_per_atom": -0.925, "structure_is_by_analogy": true}, {"formula": "Fr2Te5", "space_group": "Cmcm", "share_of_atoms": 0.146, "formation_energy_eV_per_atom": -0.648, "structure_is_by_analogy": true}, {"formula": "Fr2Te3", "space_group": "Cmc2_1", "share_of_atoms": 0.104, "formation_energy_eV_per_atom": -0.869, "structure_is_by_analogy": true}], "energy_above_that_mixture_meV_per_atom": 103}, "structure": {"cell": {"a": 7.541, "b": 13.583, "c": 6.804, "beta": 116.92}, "sites": [["Fr", "4e", 0, 0.1354, 0.25], ["Mn", "4e", 0, 0.4999, 0.25], ["Te", "8f", 0.1801, 0.3809, 0.088]], "relaxed_in": "r²SCAN+rVV10", "before_relaxation": {"source": "a guess, made by putting other elements into a known structure and scaling its cell", "space_group": "C2/c", "cell": {"a": 8.75, "b": 13.063, "c": 6.316, "beta": 110.5}, "sites": [["Fr", "4e", 0, 0.151, 0.25], ["Mn", "4e", 0, 0.5029, 0.25], ["Te", "8f", 0.1975, 0.4134, 0.1005]]}}, "notes_on_the_results": {"notes": ["The crystal's relaxation moved far from the starting structure.", "Through its 4 Te, Mn shares edges with 2 Mn. That count leaves out Fr.", "The formation energy is relative to bcc Fr (a calculated form, as the solid has never been made), antiferromagnetic δ-Mn (lower in r²SCAN+rVV10 than its usual form) and trigonal Te.", "Another structure of this formula, one built by analogy with a form of CsMnTe₂, in space group C2/m, lies 52 meV per atom below the crystal. That structure has a formation energy of −0.827 eV per atom and 35.3 Å³ per atom, and is listed with 8 atoms in its primitive cell. On its own mesh of k-points, that structure's gap is 0.3 eV in r²SCAN+rVV10 (a full calculation may find another magnetic order, and a gap that differs by about 1 eV)."]}, "run_times": {"relaxation_and_ground_state": ["r²SCAN+rVV10 single point (8 atoms, 30 k-points, spin-polarised): 86 s on 4 vCPUs (Intel Xeon).", "r²SCAN+rVV10 single point, 23 runs (spin-polarised): from 32 s (8 atoms, 192 k-points, light settings) to 5.5 min (32 atoms, 40 k-points, light settings) on 16 vCPUs (Intel Xeon), summing to 33 min.", "r²SCAN+rVV10 relaxation, 9 runs (spin-polarised): from 4.0 min (8 atoms, 120 k-points, 8 steps) to 34 min (16 atoms, 72 k-points, 16 steps) on 16 vCPUs (Intel Xeon), summing to 2.2 h.", "r²SCAN+rVV10 single point with band energies, 2 runs (8 atoms, 288 k-points, spin-polarised): 1.7 min (bands at 238 k-points) and 3.1 min (bands at 30 k-points) on 16 vCPUs (Intel Xeon).", "r²SCAN+rVV10 single point with density of states (8 atoms, 80 k-points, 640-point k-mesh for the density of states, spin-polarised): 90 s on 16 vCPUs (Intel Xeon).", "r²SCAN+rVV10+SOC single point with density of states (8 atoms, 80 k-points, 640-point k-mesh for the density of states): 7.8 min on 16 vCPUs (Intel Xeon).", "Together these used 47 vCPU-hours."]}}